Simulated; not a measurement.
{"material": "Fm-3m ZrN(100) on Pbcn AlTaO₄(010)", "family": "metals on semiconductors and insulators", "design": {"substrate": "AlTaO4", "film": "ZrN", "fit": 1}, "method": "One abrupt interface between two stoichiometric slabs in vacuum, at 0 K, with the film strained to the substrate. Each crystal was relaxed beforehand in r²SCAN+rVV10 in VASP. The learned potential PET-MAD ranked its faces and endings, and with D3 chose the arrangement, and but for a ferromagnet set the film's thinning and inner displacements and each slab's far face, which DFT holds as they are. r²SCAN+rVV10 in our DFT code (PAW, 480 eV, dipole correction) relaxed up to 6 Å on each side of the interface, and the same atoms of each slab alone, for up to three pairs of endings. The values are those of the pair with the highest work of separation less what its two cuts cost in the potential. Band edges are those of the unstrained bulk crystals in HSE06, plus any spin–orbit shift from r²SCAN in VASP, lined up by the atoms' potentials in each slab's middle, and followed to the interface along any field there.", "check_against_measurements": {"summary": "The barriers were compared with published measurements on 249 pairs, whatever face was measured and with a pair's two barriers related by its measured gap, and were 0.45 eV off for electrons and 0.53 for holes (root mean square), with the largest misses on wide gaps. Their differences between two substrates under one metal beat predicting none, though for electrons only narrowly without the gaps of over 5 eV, but those between two metals on one substrate didn't: they were 0.44 eV off against 0.38, though 70% of those measured at 0.2 eV or more had the right sign. The works were compared with those of 62 pairs, mostly from liquid drops on ceramics or glass and then raised by 28% (the median by which the solid metals' calculated surface energies exceed their liquids' measured surface tensions), and were 0.76 J/m² too high on average, most of all on nitrides, SiC and diamond, and their differences were worse than predicting none (1.04 against 0.54 J/m²). The dipole is unchecked. Where two metals' barriers were calculated to differ by 0.65 eV or more, the measured difference was typically a third of that, so a ranking of metals is the calculation's, and may not hold in real contacts. The 25 electron barriers that were calculated at 0.6 eV or less, with 1.5 eV or more for holes, were 0.5 eV too low on average. About a fifth of the library was added after this comparison: most of its magnets, ordered alloys and semimetals, every crystal of over 24 atoms, and those with Pr, Nd or a noble gas. Eleven electron barriers with those metals, seven of them Cr's, were then 0.77 eV off, or 0.43 without Cr on BN, which was 2.2 eV too low. Three more were stopped unfinished.", "properties": {"electron barrier": {"bar": "missed, with an error in a change of substrate of 0.63 eV, against a bar of 0.40 and 1.31 for predicting no change", "least_change_taken_as_resolved": "0.65 eV"}, "hole barrier": {"bar": "missed, with an error in a change of substrate of 0.80 eV, against a bar of 0.40 and 1.71 for predicting no change", "least_change_taken_as_resolved": "0.8 eV"}}, "failed": {"a barrier's change between two metals on one substrate": "an error of 0.44 eV, against a bar of 0.40 and 0.38 for predicting no change", "work of separation": "an error in a change of 1.04 J/m², against a bar of 0.45 and 0.54 for predicting no change"}}, "known_limit": "Against measurements of liquid metals on crystals with a gap, this method's works of separation did worse than predicting no change. They are those of ideal, clean faces, and can be many times the measured ones, above all on diamond, SiC and nitrides.", "warnings": ["Nothing tests whether the two crystals would react, or whether this interface could be grown. Other faces, endings or oxygen contents can give very different values."], "caution": "Some of these results are doubtful; see the notes after them.", "substrate": {"formula": "AlTaO4", "space_group": "Pbcn", "lattice_lengths_A": [4.462, 11.259, 4.749], "face": "(010)", "cells_in_the_ending": 1, "outer_planes_before_relaxing": "AlO₂, TaO₂ at 1.4 Å, TaO₂ at 2.9 Å", "hse06_gap_eV": 4.98, "spin_orbit_coupling_included": true, "bare_ionisation_energy_eV": 7.74, "bare_electron_affinity_eV": 2.76}, "film": {"formula": "ZrN", "space_group": "Fm-3m", "lattice_lengths_A": [4.58, 4.58, 4.58], "face": "(100)", "cells_in_the_ending": 1, "outer_planes_before_relaxing": "ZrN, ZrN at 2.3 Å", "bare_work_function_eV": 2.16}, "fit": "2 cells of ZrN(100) on 1 of AlTaO₄(010), with [010] along [100], in 21.2 Å² and 72 atoms; the film is strained by +3.7% and −2.6% in the plane and +0.1% along its normal", "values": {"electron_barrier_eV": 0.26, "hole_barrier_eV": 4.72, "work_of_separation_J_per_m2": 2.03, "shortest_distance_across_A": 2.09, "interface_dipole_eV": -0.86}, "standard_errors": {"electron_barrier_eV": 0.2, "hole_barrier_eV": 0.2}, "definitions": {"electron_barrier_eV": "The substrate's conduction edge less the Fermi level.", "hole_barrier_eV": "The Fermi level less the substrate's valence edge.", "work_of_separation_J_per_m2": "The energy to part the interface into two relaxed slabs, with the film still strained.", "shortest_distance_across_A": "The shortest distance between an atom of the substrate and one of the film.", "interface_dipole_eV": "How far joining raises the film's levels against the substrate's, from where a common vacuum level puts them.", "standard_errors": "Rough allowances for tied endings, a field in a slab or charge in r²SCAN's bands. They aren't statistical, and leave out the method's own error."}, "search": ["the learned potential PET-MAD, with D3's dispersion, relaxed 32 placings, and has a work of separation of 2.33 J/m² for this one", "AlTaO₄ ends, before relaxing and in one cell of its face, in AlO₂, TaO₂ at 1.4 Å, TaO₂ at 2.9 Å", "ZrN ends, before relaxing and in one cell of its face, in ZrN, ZrN at 2.3 Å"], "other_endings": [], "bonding": "shortest distance across 2.09 Å (N–Al, the film's atom first); contacts within 1.17 times their covalent radii and 0.7 Å of both atoms' shortest: N–Al 4.7 per nm² at 2.09 Å, Zr–O 9.4 per nm² at 2.24–2.26 Å", "structure": {"cell_A": [[4.462, 0.0, 0.0], [0.0, 4.749, 0.0], [0.0, 0.0, 48.0]], "symbols": "O O Al Ta O O O O Ta Al O O O O Al Ta O O O O Ta Al O O O O Al Ta O O O O Ta Al O O O O Al Ta O O O O Ta Al O O Zr N Zr N Zr N Zr N Zr N Zr N Zr N Zr N Zr N Zr N Zr N Zr N", "substrate_atoms": 48, "positions_from_the_learned_potential_A": [[1.18, 4.62, 6.51], [3.28, 2.5, 6.51], [0.0, 1.19, 6.87], [2.23, 3.56, 7.69], [0.96, 2.09, 8.05], [3.5, 0.29, 8.05], [1.24, 4.4, 9.43], [3.22, 2.72, 9.43], [4.46, 1.19, 9.73], [2.23, 3.56, 10.8], [1.19, 2.02, 10.94], [3.27, 0.36, 10.94], [3.27, 2.74, 12.22], [1.19, 4.39, 12.22], [2.23, 1.19, 12.3], [0.0, 3.56, 13.47], [3.24, 0.39, 13.68], [1.22, 1.99, 13.68], [3.45, 2.76, 15.09], [1.01, 4.36, 15.09], [2.23, 1.19, 15.31], [0.0, 3.56, 16.47], [3.42, 0.36, 16.56], [1.04, 2.01, 16.56], [1.04, 4.39, 17.85], [3.42, 2.74, 17.85], [0.0, 1.19, 17.93], [2.23, 3.56, 19.1], [1.01, 1.99, 19.31], [3.45, 0.39, 19.31], [1.22, 4.36, 20.72], [3.24, 2.76, 20.72], [0.0, 1.19, 20.94], [2.23, 3.56, 22.1], [1.19, 2.01, 22.19], [3.27, 0.36, 22.19], [3.27, 2.74, 23.51], [1.19, 4.39, 23.5], [2.23, 1.19, 23.53], [0.01, 3.56, 24.71], [3.23, 0.38, 24.97], [1.24, 2.01, 24.97], [3.53, 2.7, 26.43], [0.96, 4.45, 26.34], [2.27, 1.22, 26.57], [0.11, 3.66, 27.67], [3.17, 0.08, 27.85], [1.11, 2.12, 27.84], [0.7, 4.28, 41.29], [2.93, 4.28, 41.49], [0.7, 1.91, 39.11], [0.7, 4.28, 39.14], [0.7, 4.28, 36.83], [2.93, 4.28, 36.83], [0.7, 1.91, 34.54], [0.7, 4.28, 34.54], [0.69, 4.28, 32.24], [0.7, 1.91, 32.24], [0.72, 1.85, 29.99], [0.66, 4.21, 29.69], [2.93, 1.91, 41.29], [0.7, 1.91, 41.49], [2.93, 4.28, 39.11], [2.93, 1.91, 39.14], [2.93, 1.91, 36.83], [0.7, 1.91, 36.83], [2.93, 4.28, 34.54], [2.93, 1.91, 34.54], [2.93, 1.91, 32.27], [2.92, 4.28, 32.24], [2.89, 4.32, 30.01], [2.95, 1.94, 30.05]], "relaxed_positions_A": [[1.18, 4.62, 6.51], [3.28, 2.5, 6.51], [0.0, 1.19, 6.87], [2.23, 3.56, 7.69], [0.96, 2.09, 8.05], [3.5, 0.29, 8.05], [1.24, 4.4, 9.43], [3.22, 2.72, 9.43], [4.46, 1.19, 9.73], [2.23, 3.56, 10.8], [1.19, 2.02, 10.94], [3.27, 0.36, 10.94], [3.27, 2.74, 12.22], [1.19, 4.39, 12.22], [2.23, 1.19, 12.3], [0.0, 3.56, 13.47], [3.24, 0.39, 13.68], [1.22, 1.99, 13.68], [3.45, 2.76, 15.09], [1.01, 4.36, 15.09], [2.23, 1.19, 15.31], [0.0, 3.56, 16.47], [3.42, 0.36, 16.56], [1.04, 2.01, 16.56], [1.04, 4.39, 17.85], [3.42, 2.74, 17.85], [0.0, 1.19, 17.93], [2.23, 3.56, 19.1], [1.01, 1.99, 19.31], [3.45, 0.39, 19.31], [1.22, 4.36, 20.72], [3.24, 2.76, 20.72], [0.0, 1.19, 20.94], [2.23, 3.56, 22.1], [1.19, 2.01, 22.19], [3.27, 0.36, 22.19], [3.27, 2.74, 23.48], [1.19, 4.39, 23.48], [2.23, 1.19, 23.57], [0.01, 3.56, 24.72], [3.24, 0.38, 24.95], [1.24, 2.01, 24.95], [3.54, 2.71, 26.4], [0.96, 4.45, 26.33], [2.28, 1.22, 26.58], [0.13, 3.67, 27.7], [3.17, 0.08, 27.83], [1.12, 2.12, 27.82], [0.66, 4.26, 41.26], [2.9, 4.26, 41.46], [0.66, 1.88, 39.08], [0.66, 4.26, 39.11], [0.66, 4.26, 36.8], [2.9, 4.26, 36.8], [0.66, 1.88, 34.51], [0.66, 4.26, 34.51], [0.66, 4.25, 32.23], [0.66, 1.88, 32.22], [0.68, 1.82, 30.0], [0.63, 4.19, 29.66], [2.9, 1.88, 41.26], [0.67, 1.88, 41.46], [2.89, 4.26, 39.08], [2.9, 1.88, 39.11], [2.9, 1.88, 36.8], [0.66, 1.88, 36.8], [2.9, 4.26, 34.51], [2.9, 1.88, 34.51], [2.9, 1.88, 32.27], [2.89, 4.24, 32.21], [2.86, 4.28, 30.0], [2.91, 1.89, 30.04]], "largest_force_eV_per_A": 0.047}, "notes_on_the_results": {"warnings": ["The Fermi level has reached r²SCAN's own conduction band, whose carriers hold it back, so the barriers are less sure. The edges are read just behind the relaxed atoms."]}, "run_times": ["structure search with the learned potential PET-MAD and D3 (72 atoms): 126 s on 16 vCPUs (AMD EPYC).", "r²SCAN+rVV10 potentials and edges of a bulk crystal in our DFT code (24 atoms): 7 s on 16 vCPUs (AMD EPYC).", "HSE06 band edges of a bulk crystal in our DFT code (24 atoms): 12 s on 60 vCPUs (AMD EPYC).", "r²SCAN+rVV10 relaxation of a slab in our DFT code, 3 runs (24 to 72 atoms): 32 to 164 s each on 16 vCPUs (AMD EPYC).", "r²SCAN+rVV10 single point of a slab in our DFT code, 3 runs (24 to 72 atoms): 35 to 139 s each on 16 vCPUs (AMD EPYC, Intel Xeon)."]}